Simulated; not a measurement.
{"material": "Pnma CoB(210) on Cmcm La₃TaO₇(100)", "family": "metals on semiconductors and insulators", "design": {"substrate": "La3TaO7", "film": "CoB", "fit": 1}, "method": "One abrupt interface between two stoichiometric slabs in vacuum, at 0 K, with the film strained to the substrate. Indices are on the axes of each space group's standard setting. Each crystal was relaxed beforehand in r²SCAN+rVV10 in VASP. The learned potential PET-MAD ranked its faces and endings, and with D3 chose the arrangement, and but for magnetic metals and some other magnets set the film's thinning and inner displacements and each slab's far face, which DFT holds as they are. r²SCAN+rVV10 in our DFT code (PAW, 480 eV, dipole correction) relaxed up to 6 Å on each side of the interface, and the same atoms of each slab alone, for up to three pairs of endings. The values are those of the pair with the highest work of separation less the cost of its two cuts, which is the potential's less what the bare slabs gain in DFT. Band edges are those of the unstrained bulk crystals in HSE06, plus any spin–orbit shift from r²SCAN in VASP, lined up by the atoms' potentials in each slab's middle, and followed to the interface along any field there.", "check_against_measurements": {"summary": "The barriers were compared with published measurements on 249 pairs, whatever face was measured and with a pair's two barriers related by its measured gap, and were 0.45 eV off for electrons and 0.53 for holes (root mean square), with the largest misses on wide gaps. Their differences between two substrates under one metal beat predicting none, though for electrons only narrowly without the gaps of over 5 eV, but those between two metals on one substrate didn't: they were 0.44 eV off against 0.38, though 70% of those measured at 0.2 eV or more had the right sign. The works were compared with those of 62 pairs, mostly from liquid drops on ceramics or glass and then raised by 28% (the median by which the solid metals' calculated surface energies exceed their liquids' measured surface tensions), and were 0.76 J/m² too high on average, most of all on nitrides, SiC and diamond, and their differences were worse than predicting none (1.04 against 0.54 J/m²). The dipole is unchecked. Where two metals' barriers were calculated to differ by 0.65 eV or more, the measured difference was typically a third of that, so a ranking of metals is the calculation's, and may not hold in real contacts. The 25 electron barriers that were calculated at 0.6 eV or less, with 1.5 eV or more for holes, were 0.5 eV too low on average. About a fifth of the library was added after this comparison: most of its magnets, ordered alloys and semimetals, every crystal of over 24 atoms, and those with Pr, Nd or a noble gas. Eleven electron barriers with those metals, seven of them Cr's, were then 0.77 eV off, or 0.43 without Cr on BN, which was 2.2 eV too low. Three more were stopped unfinished.", "properties": {"electron barrier": {"bar": "missed, with an error in a change of substrate of 0.63 eV, against a bar of 0.40 and 1.31 for predicting no change", "least_change_taken_as_resolved": "0.65 eV"}, "hole barrier": {"bar": "missed, with an error in a change of substrate of 0.80 eV, against a bar of 0.40 and 1.71 for predicting no change", "least_change_taken_as_resolved": "0.8 eV"}}, "failed": {"a barrier's change between two metals on one substrate": "an error of 0.44 eV, against a bar of 0.40 and 0.38 for predicting no change", "work of separation": "an error in a change of 1.04 J/m², against a bar of 0.45 and 0.54 for predicting no change"}}, "known_limit": "Against measurements of liquid metals on crystals with a gap, this method's works of separation did worse than predicting no change. They are those of ideal, clean faces, and can be many times the measured ones, above all on diamond, SiC and nitrides.", "warnings": ["Nothing tests how far the two crystals would react in time, or whether this interface could be grown. Other faces, endings or oxygen contents can give very different values."], "substrate": {"formula": "La3TaO7", "space_group": "Cmcm", "lattice_lengths_A": [11.17, 7.529, 7.749], "face": "(100)", "cells_in_the_ending": 1, "outer_planes_before_relaxing": "La₂, O₆ at 1.1 Å, La₂Ta₂O₂ at 2.5 Å", "on_the_relaxed_bare_face": "each element's outermost atom lies at a depth of 0.0 Å for La, 0.5 Å for O and 2.4 Å for Ta", "hse06_gap_eV": 4.93, "r2scan_rvv10_gap_without_spin_orbit_coupling_eV": 3.94, "spin_orbit_coupling_included": true, "bare_ionisation_energy_eV": 3.94, "bare_electron_affinity_eV": -0.99}, "film": {"formula": "CoB", "space_group": "Pnma", "lattice_lengths_A": [5.106, 3.041, 3.88], "face": "(210)", "cells_in_the_ending": 1, "outer_planes_before_relaxing": "Co₂B₂, Co₂B₂ at 0.6 Å, Co₂B₂ at 2.0 Å, Co₂B₂ at 2.6 Å", "on_the_relaxed_bare_face": "each element's outermost atom lies at a depth of 0.0 Å for B and 0.2 Å for Co", "note": "The lattice lengths are the unstrained crystal's, and the bare levels the strained film's.", "bare_work_function_eV": 5.38}, "fit": "2 cells of CoB(210) on 1 of La₃TaO₇(100), with [001] along [010], in 58.3 Å² and 184 atoms; the film is strained by −2.4% and −3.0% in the plane and +2.3% along its normal", "values": {"electron_barrier_eV": 2.73, "hole_barrier_eV": 2.19, "work_of_separation_J_per_m2": 1.16, "shortest_distance_across_A": 1.95, "interface_dipole_eV": 3.64}, "standard_errors": {}, "definitions": {"electron_barrier_eV": "The substrate's conduction edge less the Fermi level.", "hole_barrier_eV": "The Fermi level less the substrate's valence edge.", "work_of_separation_J_per_m2": "The energy to part the interface into two relaxed slabs, with the film still strained.", "shortest_distance_across_A": "The shortest distance between an atom of the substrate and one of the film.", "interface_dipole_eV": "How far joining raises the film's levels against the substrate's, from where a common vacuum level puts them."}, "search": ["the learned potential PET-MAD, with D3's dispersion, relaxed 32 placings, and has a work of separation of 1.08 J/m² for this one", "La₃TaO₇ ends, before relaxing and in one cell of its face, in La₂, O₆ at 1.1 Å, La₂Ta₂O₂ at 2.5 Å", "CoB ends, before relaxing and in one cell of its face, in Co₂B₂, Co₂B₂ at 0.6 Å, Co₂B₂ at 2.0 Å, Co₂B₂ at 2.6 Å"], "other_endings": [], "bonding": "shortest distance across 1.95 Å (Co–O, the film's atom first); contacts within 1.17 times their covalent radii and 0.7 Å of both atoms' shortest: Co–O 3.4 per nm² at 1.95 Å, Co–La 6.9 per nm² at 2.96–3.13 Å, B–La 10.3 per nm² at 2.96–3.23 Å", "structure": {"cell_A": [[7.529, 0.0, 0.0], [0.0, 7.749, 0.0], [0.0, 0.0, 48.0]], "symbols": "La La O O O O O O La La Ta Ta O O O O O O O O La La La La O O O O O O La La Ta Ta O O O O O O O O La La La La O O O O O O La La Ta Ta O O O O O O O O La La La La O O O O O O La La Ta Ta O O O O O O O O La La B B Co Co Co Co B B B B Co Co Co Co B B B B Co Co Co Co B B B B Co Co Co Co B B B B Co Co Co Co B B B B Co Co Co Co B B B B Co Co Co Co B B B B Co Co Co Co B B B B Co Co Co Co B B B B Co Co Co Co B B B B Co Co Co Co B B B B Co Co Co Co B B", "substrate_atoms": 88, "positions_from_the_learned_potential_A": [[1.25, 5.81, 6.87], [6.27, 1.94, 6.87], [3.27, 5.81, 7.47], [4.25, 1.94, 7.47], [1.34, 3.71, 7.76], [1.35, 0.16, 7.77], [6.18, 4.04, 7.77], [6.18, 7.59, 7.76], [3.77, 7.75, 8.84], [3.76, 3.87, 8.85], [0.0, 0.0, 9.22], [7.53, 3.87, 9.22], [7.05, 1.94, 9.21], [0.47, 5.81, 9.2], [6.13, 4.15, 10.55], [6.13, 7.47, 10.54], [1.41, 3.6, 10.54], [1.4, 0.28, 10.55], [3.92, 1.94, 10.41], [3.61, 5.81, 10.41], [5.93, 1.94, 11.63], [1.6, 5.81, 11.63], [5.27, 5.81, 12.12], [2.26, 1.94, 12.12], [7.34, 5.81, 13.2], [0.19, 1.94, 13.2], [5.16, 3.61, 13.26], [5.16, 0.27, 13.26], [2.37, 4.14, 13.26], [2.37, 7.48, 13.26], [0.0, 0.0, 14.65], [0.0, 3.87, 14.65], [3.76, 0.0, 14.65], [3.76, 3.87, 14.65], [3.28, 1.94, 14.65], [4.25, 5.81, 14.65], [2.37, 4.14, 16.04], [2.37, 7.48, 16.04], [5.16, 3.61, 16.04], [5.16, 0.27, 16.04], [0.19, 1.94, 16.1], [7.34, 5.81, 16.1], [2.26, 1.94, 17.18], [5.27, 5.81, 17.18], [1.51, 5.81, 17.7], [6.02, 1.94, 17.7], [3.57, 5.81, 18.79], [3.96, 1.94, 18.79], [1.4, 3.61, 18.85], [1.4, 0.27, 18.85], [6.13, 4.14, 18.85], [6.13, 7.48, 18.85], [3.76, 0.0, 20.24], [3.76, 3.87, 20.24], [0.0, 0.0, 20.24], [0.0, 3.87, 20.24], [7.04, 1.94, 20.24], [0.49, 5.81, 20.24], [6.13, 4.14, 21.63], [6.13, 7.48, 21.63], [1.4, 3.61, 21.63], [1.4, 0.27, 21.63], [3.96, 1.94, 21.69], [3.57, 5.81, 21.69], [6.02, 1.94, 22.77], [1.51, 5.81, 22.77], [5.35, 5.77, 23.31], [2.18, 1.89, 23.31], [7.36, 5.74, 24.45], [0.16, 1.86, 24.46], [5.31, 3.57, 24.52], [4.79, 0.31, 23.98], [2.73, 4.18, 23.98], [2.22, 7.45, 24.52], [0.33, 7.53, 26.17], [7.2, 3.65, 26.17], [3.85, 0.11, 25.65], [3.68, 3.99, 25.65], [3.29, 2.0, 25.64], [4.23, 5.87, 25.63], [2.11, 4.1, 26.75], [2.73, 7.64, 27.27], [4.8, 3.77, 27.27], [5.42, 0.22, 26.75], [0.51, 1.82, 27.46], [7.02, 5.69, 27.46], [2.56, 2.14, 28.07], [4.97, 6.01, 28.07], [2.32, 4.75, 41.13], [1.45, 0.88, 41.13], [1.44, 2.88, 40.9], [2.33, 6.76, 40.91], [4.23, 5.18, 40.56], [3.31, 1.3, 40.56], [3.32, 3.37, 40.61], [4.22, 7.24, 40.6], [2.36, 2.51, 39.19], [1.41, 6.38, 39.19], [1.41, 0.66, 39.02], [2.36, 4.54, 39.02], [4.23, 2.97, 38.57], [3.3, 6.84, 38.58], [3.3, 1.15, 38.47], [4.24, 5.02, 38.47], [2.35, 0.25, 37.19], [1.42, 4.13, 37.19], [1.41, 6.18, 37.04], [2.36, 2.31, 37.04], [4.24, 0.73, 36.62], [3.3, 4.6, 36.62], [3.3, 6.66, 36.46], [4.23, 2.78, 36.46], [2.35, 5.73, 35.2], [1.42, 1.86, 35.21], [1.42, 3.92, 35.04], [2.35, 0.04, 35.04], [4.24, 6.21, 34.62], [3.29, 2.34, 34.62], [3.3, 4.39, 34.48], [4.23, 0.51, 34.47], [2.35, 3.5, 33.2], [1.41, 7.37, 33.19], [1.42, 1.67, 33.08], [2.35, 5.55, 33.1], [4.24, 3.97, 32.63], [3.3, 0.1, 32.63], [3.29, 2.13, 32.49], [4.24, 6.01, 32.49], [2.34, 1.27, 31.07], [1.42, 5.15, 31.07], [1.42, 7.22, 31.09], [2.34, 3.35, 31.11], [4.22, 1.77, 30.77], [3.32, 5.64, 30.77], [3.34, 7.66, 30.51], [4.2, 3.78, 30.51], [6.08, 4.75, 41.13], [5.22, 0.88, 41.13], [5.21, 2.88, 40.9], [6.09, 6.76, 40.91], [0.46, 5.18, 40.56], [7.08, 1.3, 40.56], [7.08, 3.37, 40.61], [0.46, 7.24, 40.6], [6.13, 2.51, 39.19], [5.17, 6.38, 39.19], [5.18, 0.66, 39.02], [6.12, 4.54, 39.02], [0.47, 2.97, 38.57], [7.07, 6.84, 38.58], [7.06, 1.15, 38.47], [0.47, 5.02, 38.47], [6.12, 0.25, 37.19], [5.18, 4.13, 37.19], [5.17, 6.18, 37.04], [6.13, 2.31, 37.04], [0.47, 0.73, 36.62], [7.07, 4.6, 36.62], [7.07, 6.66, 36.46], [0.47, 2.78, 36.46], [6.11, 5.73, 35.2], [5.19, 1.86, 35.21], [5.18, 3.92, 35.04], [6.12, 0.04, 35.04], [0.48, 6.21, 34.62], [7.06, 2.34, 34.62], [7.06, 4.39, 34.47], [0.47, 0.51, 34.47], [6.12, 3.49, 33.19], [5.18, 7.37, 33.2], [5.18, 1.67, 33.1], [6.12, 5.54, 33.08], [0.48, 3.98, 32.64], [7.06, 0.11, 32.64], [7.06, 2.14, 32.47], [0.47, 6.01, 32.47], [6.11, 1.28, 31.07], [5.2, 5.15, 31.07], [5.2, 7.22, 31.11], [6.12, 3.35, 31.1], [0.44, 1.76, 30.72], [7.09, 5.63, 30.72], [7.09, 7.64, 30.53], [0.45, 3.77, 30.53]], "relaxed_positions_A": [[1.25, 5.81, 6.87], [6.27, 1.94, 6.87], [3.27, 5.81, 7.47], [4.25, 1.94, 7.47], [1.34, 3.71, 7.76], [1.35, 0.16, 7.77], [6.18, 4.04, 7.77], [6.18, 7.59, 7.76], [3.77, 7.75, 8.84], [3.76, 3.87, 8.85], [0.0, 0.0, 9.22], [7.53, 3.87, 9.22], [7.05, 1.94, 9.21], [0.47, 5.81, 9.2], [6.13, 4.15, 10.55], [6.13, 7.47, 10.54], [1.41, 3.6, 10.54], [1.4, 0.28, 10.55], [3.92, 1.94, 10.41], [3.61, 5.81, 10.41], [5.93, 1.94, 11.63], [1.6, 5.81, 11.63], [5.27, 5.81, 12.12], [2.26, 1.94, 12.12], [7.34, 5.81, 13.2], [0.19, 1.94, 13.2], [5.16, 3.61, 13.26], [5.16, 0.27, 13.26], [2.37, 4.14, 13.26], [2.37, 7.48, 13.26], [0.0, 0.0, 14.65], [0.0, 3.87, 14.65], [3.76, 0.0, 14.65], [3.76, 3.87, 14.65], [3.28, 1.94, 14.65], [4.25, 5.81, 14.65], [2.37, 4.14, 16.04], [2.37, 7.48, 16.04], [5.16, 3.61, 16.04], [5.16, 0.27, 16.04], [0.19, 1.94, 16.1], [7.34, 5.81, 16.1], [2.26, 1.94, 17.18], [5.27, 5.81, 17.18], [1.51, 5.81, 17.7], [6.02, 1.94, 17.7], [3.57, 5.81, 18.79], [3.96, 1.94, 18.79], [1.4, 3.61, 18.85], [1.4, 0.27, 18.85], [6.13, 4.14, 18.85], [6.13, 7.48, 18.85], [3.76, 0.0, 20.24], [3.76, 3.87, 20.24], [0.0, 0.0, 20.24], [0.0, 3.87, 20.24], [7.04, 1.94, 20.24], [0.49, 5.81, 20.24], [6.13, 4.14, 21.63], [6.13, 7.48, 21.63], [1.4, 3.61, 21.63], [1.4, 0.27, 21.63], [3.96, 1.94, 21.69], [3.57, 5.81, 21.69], [6.02, 1.94, 22.77], [1.51, 5.81, 22.77], [5.4, 5.77, 23.25], [2.13, 1.9, 23.25], [7.36, 5.72, 24.77], [0.17, 1.85, 24.77], [5.35, 3.59, 24.47], [4.83, 0.28, 23.92], [2.7, 4.16, 23.92], [2.18, 7.46, 24.47], [0.33, 7.54, 26.24], [7.2, 3.66, 26.25], [3.83, 0.08, 25.52], [3.7, 3.96, 25.52], [3.34, 1.98, 25.52], [4.18, 5.86, 25.52], [2.13, 4.05, 26.69], [2.71, 7.65, 27.17], [4.82, 3.77, 27.17], [5.4, 0.17, 26.69], [0.52, 1.85, 28.08], [7.01, 5.72, 28.08], [2.78, 2.15, 27.97], [4.76, 6.03, 27.97], [2.31, 4.81, 40.84], [1.45, 0.93, 40.85], [1.44, 2.94, 40.62], [2.33, 6.82, 40.62], [4.22, 5.24, 40.27], [3.31, 1.36, 40.27], [3.31, 3.43, 40.32], [4.22, 7.3, 40.31], [2.36, 2.56, 38.9], [1.41, 6.44, 38.9], [1.41, 0.72, 38.73], [2.35, 4.59, 38.73], [4.23, 3.03, 38.29], [3.3, 6.9, 38.29], [3.3, 1.2, 38.18], [4.23, 5.08, 38.18], [2.35, 0.31, 36.9], [1.42, 4.19, 36.9], [1.41, 6.24, 36.76], [2.36, 2.37, 36.76], [4.23, 0.79, 36.33], [3.3, 4.66, 36.33], [3.3, 6.72, 36.17], [4.23, 2.84, 36.17], [2.35, 5.79, 34.92], [1.42, 1.92, 34.92], [1.41, 3.97, 34.76], [2.35, 0.1, 34.76], [4.24, 6.25, 34.33], [3.29, 2.38, 34.33], [3.3, 4.44, 34.19], [4.23, 0.57, 34.19], [2.33, 3.53, 32.92], [1.41, 7.41, 32.88], [1.41, 1.72, 32.7], [2.33, 5.59, 32.81], [4.22, 4.02, 32.32], [3.31, 0.14, 32.32], [3.29, 2.18, 32.2], [4.24, 6.05, 32.2], [2.3, 1.3, 30.76], [1.38, 5.18, 30.75], [1.4, 7.22, 30.77], [2.33, 3.37, 30.82], [4.23, 1.77, 30.52], [3.3, 5.65, 30.52], [3.33, 7.68, 30.26], [4.2, 3.81, 30.26], [6.08, 4.81, 40.84], [5.22, 0.93, 40.85], [5.21, 2.94, 40.62], [6.09, 6.82, 40.62], [0.46, 5.24, 40.27], [7.07, 1.36, 40.27], [7.08, 3.43, 40.32], [0.45, 7.3, 40.31], [6.12, 2.56, 38.9], [5.17, 6.44, 38.9], [5.18, 0.72, 38.73], [6.12, 4.59, 38.73], [0.47, 3.03, 38.29], [7.06, 6.9, 38.29], [7.06, 1.2, 38.18], [0.47, 5.08, 38.18], [6.11, 0.31, 36.9], [5.18, 4.19, 36.9], [5.17, 6.24, 36.76], [6.12, 2.37, 36.76], [0.47, 0.79, 36.33], [7.06, 4.66, 36.33], [7.07, 6.72, 36.17], [0.47, 2.84, 36.17], [6.11, 5.79, 34.92], [5.19, 1.92, 34.92], [5.18, 3.97, 34.76], [6.12, 0.1, 34.76], [0.46, 6.27, 34.31], [7.07, 2.39, 34.31], [7.06, 4.46, 34.16], [0.47, 0.58, 34.16], [6.12, 3.54, 32.89], [5.2, 7.41, 32.92], [5.2, 1.71, 32.81], [6.13, 5.59, 32.69], [0.47, 4.04, 32.31], [7.06, 0.17, 32.31], [7.07, 2.19, 32.12], [0.46, 6.06, 32.12], [6.15, 1.3, 30.75], [5.23, 5.17, 30.76], [5.2, 7.24, 30.82], [6.14, 3.35, 30.77], [0.46, 1.75, 30.03], [7.07, 5.62, 30.03], [7.08, 7.66, 30.21], [0.45, 3.79, 30.21]], "largest_force_eV_per_A": 0.059}, "run_times": ["structure search with the learned potential PET-MAD and D3 (184 atoms): 382 s on 16 vCPUs (AMD EPYC).", "r²SCAN+rVV10 potentials and edges of a bulk crystal in our DFT code (22 atoms): 7 s on 16 vCPUs (AMD EPYC).", "HSE06 band edges of a bulk crystal in our DFT code (22 atoms): 7 s on 60 vCPUs (AMD EPYC).", "r²SCAN+rVV10 relaxation of a slab in our DFT code, 3 runs (88 to 184 atoms): 87 to 1,071 s each on 16 vCPUs (Intel Xeon).", "r²SCAN+rVV10 single point of a slab in our DFT code, 3 runs (88 to 184 atoms): 81 to 362 s each on 16 vCPUs (Intel Xeon)."]}